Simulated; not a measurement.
{"formula": "SrAu2F12", "space_group": "P-4m2", "property": "Raman spectrum", "method": {"name": "harmonic modes at Γ, from force constants by displacements in r²SCAN+rVV10, and Born charges and Raman tensors by perturbation theory in r²SCAN, with Placzek's formula for a powder's areas at 532 nm and 300 K, off resonance", "program": "The DFT code, with our own scripts for the modes, their symmetries and their areas", "known_error": "In our tests on 40 insulators, half of 110 measured Raman lines were met within 1.4%, and nine in ten within 7%; none of those crystals had an imaginary mode at Γ."}, "notes": ["Strongest means of largest area. Widths aren't calculated, and a narrow line may stand taller.", "A mode whose frequency is imaginary or zero has no Raman strength.", "Only a few kinds of bond are examined in naming a mode's motion, so it may also stretch others.", "A negative frequency is an imaginary one.", "Stability away from Γ wasn't calculated.", "The values leave out spin–orbit coupling.", "The remaining notes are on the crystal's structure and ground state.", "In our tests on compounds of Rh, Ir, Pd, Pt or Au with oxygen or a halogen, the gap in r²SCAN+rVV10 was typically 30 to 50% narrower than HSE06's, which may itself be too wide.", "With spin–orbit coupling a gap in r²SCAN+rVV10 is usually too narrow, so it needn't be nearer the real one than the gap without."], "caution": "Some of these results are doubtful; see the notes after them.", "structure": {"cell": {"a": 6.08, "c": 6.505}, "sites": [["Sr", "1a", 0, 0, 0], ["Au", "2g", 0, 0.5, 0.2587], ["F", "2g", 0, 0.5, 0.549], ["F", "2g", 0, 0.5, 0.9637], ["F", "8l", 0.2087, 0.2647, 0.2491]], "relaxed_in": "r²SCAN+rVV10", "starting_structure": "a guess, made by putting other elements into another crystal's structure, and relaxing or resizing it with learned potentials"}, "values": {"lines_allowed_by_symmetry": 27, "strongest_line_cm-1": null, "strongest_line_percent_of_area": null, "strongest_line_efficiency_1e-9_per_cm_per_sr": null, "total_efficiency_1e-9_per_cm_per_sr": null, "lines": [{"frequency_cm-1": -56, "symmetry": "E", "area_percent_of_strongest": null, "kinetic_energy_and_motion": "F 81%, Sr 17%; turns AuF₆ groups"}, {"frequency_cm-1": 63, "symmetry": "A1", "area_percent_of_strongest": null, "kinetic_energy_and_motion": "Au 68%, F 32%; shifts AuF₆ groups"}, {"frequency_cm-1": 63, "symmetry": "E", "area_percent_of_strongest": null, "kinetic_energy_and_motion": "Au 54%, F 43%; shifts AuF₆ groups"}, {"frequency_cm-1": 93, "symmetry": "E", "area_percent_of_strongest": null, "kinetic_energy_and_motion": "F 82%; turns AuF₆ groups"}, {"frequency_cm-1": 96, "symmetry": "B1", "area_percent_of_strongest": null, "kinetic_energy_and_motion": "F 100%; turns AuF₆ groups"}, {"frequency_cm-1": 125, "symmetry": "E", "area_percent_of_strongest": null, "kinetic_energy_and_motion": "Sr 54%, F 35%"}, {"frequency_cm-1": 126, "symmetry": "B2", "area_percent_of_strongest": null, "kinetic_energy_and_motion": "Sr 83%"}, {"frequency_cm-1": 186, "symmetry": "E", "area_percent_of_strongest": null, "kinetic_energy_and_motion": "F 100%; bends AuF₆ groups"}, {"frequency_cm-1": 217, "symmetry": "E", "area_percent_of_strongest": null, "kinetic_energy_and_motion": "F 100%; bends AuF₆ groups"}, {"frequency_cm-1": 237, "symmetry": "E", "area_percent_of_strongest": null, "kinetic_energy_and_motion": "F 98%; bends AuF₆ groups"}, {"frequency_cm-1": 240, "symmetry": "B2", "area_percent_of_strongest": null, "kinetic_energy_and_motion": "F 94%; bends AuF₆ groups"}, {"frequency_cm-1": 247, "symmetry": "E", "area_percent_of_strongest": null, "kinetic_energy_and_motion": "F 94%; bends AuF₆ groups"}, {"frequency_cm-1": 249, "symmetry": "A1", "area_percent_of_strongest": null, "kinetic_energy_and_motion": "F 95%; bends AuF₆ groups"}, {"frequency_cm-1": 253, "symmetry": "B1", "area_percent_of_strongest": null, "kinetic_energy_and_motion": "F 100%; bends AuF₆ groups"}, {"frequency_cm-1": 265, "symmetry": "E", "area_percent_of_strongest": null, "kinetic_energy_and_motion": "F 84%, Au 15%; bends AuF₆ groups"}, {"frequency_cm-1": 284, "symmetry": "B2", "area_percent_of_strongest": null, "kinetic_energy_and_motion": "F 86%; bends AuF₆ groups"}, {"frequency_cm-1": 299, "symmetry": "A1", "area_percent_of_strongest": null, "kinetic_energy_and_motion": "F 91%; bends AuF₆ groups"}, {"frequency_cm-1": 311, "symmetry": "E", "area_percent_of_strongest": null, "kinetic_energy_and_motion": "F 85%; bends AuF₆ groups"}, {"frequency_cm-1": 589, "symmetry": "B1", "area_percent_of_strongest": null, "kinetic_energy_and_motion": "F 100%; stretches Au–F antisymmetrically"}, {"frequency_cm-1": 590, "symmetry": "A1", "area_percent_of_strongest": null, "kinetic_energy_and_motion": "F 100%; stretches Au–F"}, {"frequency_cm-1": 592, "symmetry": "B2", "area_percent_of_strongest": null, "kinetic_energy_and_motion": "F 100%; stretches Au–F"}, {"frequency_cm-1": 604, "symmetry": "A1", "area_percent_of_strongest": null, "kinetic_energy_and_motion": "F 98%; stretches Au–F"}, {"frequency_cm-1": 604, "symmetry": "B2", "area_percent_of_strongest": null, "kinetic_energy_and_motion": "F 98%; stretches Au–F antisymmetrically"}, {"frequency_cm-1": 631, "symmetry": "E", "area_percent_of_strongest": null, "kinetic_energy_and_motion": "F 84%, Au 16%; stretches Au–F antisymmetrically"}, {"frequency_cm-1": 639, "symmetry": "E", "area_percent_of_strongest": null, "kinetic_energy_and_motion": "F 82%, Au 18%; stretches Au–F antisymmetrically"}, {"frequency_cm-1": 654, "symmetry": "A1", "area_percent_of_strongest": null, "kinetic_energy_and_motion": "F 84%, Au 16%; stretches Au–F antisymmetrically"}, {"frequency_cm-1": 655, "symmetry": "B2", "area_percent_of_strongest": null, "kinetic_energy_and_motion": "F 84%, Au 16%; stretches Au–F antisymmetrically"}], "optical_modes_by_where_symmetry_allows_them": {"Raman": "6A1 + 3B1", "Raman and infrared": "6B2 + 12E", "neither Raman nor infrared": "3A2"}, "mean_electronic_permittivity": 2.48}, "ground_state": {"method": "r²SCAN+rVV10", "program": "dft", "energy_above_hull_meV_per_atom": 0, "magnetic_order": "none"}, "notes_on_the_results": {"notes": ["By the unsettled areas, the line of largest area above 50 cm⁻¹, at 604 cm⁻¹ and of symmetry A1, has an efficiency of 460 × 10⁻⁹ per cm and steradian, and 32% of the area of all the transverse lines above 50 cm⁻¹. Together, they have 1454 × 10⁻⁹ per cm and steradian.", "No strongest line or area counts as a value, since the structure is unstable as calculated.", "In the vibration at 604 cm⁻¹, with the largest move of an atom taken as 0.1 Å, the first-order changes of length include +0.03 to +0.10 Å for Au–F (1.89 to 1.92 Å long, and changing most at 1.92).", "For the three strongest lines by the unsettled areas, the sites with at least 15% of the kinetic energy are: F2 (64%), F3 (18%) and F1 (16%) in the A1 line at 604 cm⁻¹; F3 (82%) in the A1 line at 590 cm⁻¹; F3 (57%) and F1 (30%) in the E line at 217 cm⁻¹. An element's sites are numbered in the structure's order.", "With a least direct gap of only 2.28 eV in r²SCAN+rVV10, the Raman strengths are rough, and in our test a gap of 1.2 eV gave ZnO the wrong strongest line. They grow fast as a gap narrows, so any error in the gap shows in them, and a laser of 2.33 eV that is near the real gap, or above it, gives other strengths, by resonance.", "An imaginary frequency means that in r²SCAN+rVV10 the crystal would distort along that vibration. Moving the atoms along the vibration at 56i cm⁻¹ would lower the space group to Pm or C2, or further, depending on how its components are combined.", "Polar modes are given at their transverse frequencies, with only the Raman area that is scattered within about 15 cm⁻¹ of those. Their longitudinal and oblique waves scatter at other frequencies, up to 681 cm⁻¹, and are left out of the lines, the total and the shares."]}, "run_times": {"this_property": ["r²SCAN+rVV10 finite-difference Γ-point phonons with their ground state (15 atoms, 64 k-points): 52 s on 16 vCPUs (AMD EPYC).", "r²SCAN DFPT permittivity and Born charges with their ground state (15 atoms, 64 k-points, further k-points of its own for the field's response): 25 s on 16 vCPUs (AMD EPYC).", "r²SCAN DFPT Raman tensors and χ⁽²⁾ with their ground state (15 atoms, 4×4×4 k-mesh, 5×5×5 k-mesh for the density and further k-points of its own for the field's response): 2.7 min on 16 vCPUs (AMD EPYC).", "Together these used 64 vCPU-minutes."]}}